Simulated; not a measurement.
{"material": "P4/mbm Nb₃B₂(100) on R-3m LaCuO₂(01-12)", "family": "metals on semiconductors and insulators", "design": {"substrate": "LaCuO2", "film": "Nb3B2", "fit": 1}, "method": "One abrupt interface between two stoichiometric slabs in vacuum, at 0 K, with the film strained to the substrate. Indices are on the axes of each space group's standard setting. Each crystal was relaxed beforehand in r²SCAN+rVV10 in VASP. The learned potential PET-MAD ranked its faces and endings, and with D3 chose the arrangement, and but for magnetic metals and some other magnets set the film's thinning and inner displacements and each slab's far face, which DFT holds as they are. r²SCAN+rVV10 in our DFT code (PAW, 480 eV, dipole correction) relaxed up to 6 Å on each side of the interface, and the same atoms of each slab alone, for up to three pairs of endings. The values are those of the pair with the highest work of separation less the cost of its two cuts, which is the potential's less what the bare slabs gain in DFT. Band edges are those of the unstrained bulk crystals in HSE06, plus any spin–orbit shift from r²SCAN in VASP, lined up by the atoms' potentials in each slab's middle, and followed to the interface along any field there.", "check_against_measurements": {"summary": "The barriers were compared with published measurements on 249 pairs, whatever face was measured and with a pair's two barriers related by its measured gap, and were 0.45 eV off for electrons and 0.53 for holes (root mean square), with the largest misses on wide gaps. Their differences between two substrates under one metal beat predicting none, though for electrons only narrowly without the gaps of over 5 eV, but those between two metals on one substrate didn't: they were 0.44 eV off against 0.38, though 70% of those measured at 0.2 eV or more had the right sign. The works were compared with those of 62 pairs, mostly from liquid drops on ceramics or glass and then raised by 28% (the median by which the solid metals' calculated surface energies exceed their liquids' measured surface tensions), and were 0.76 J/m² too high on average, most of all on nitrides, SiC and diamond, and their differences were worse than predicting none (1.04 against 0.54 J/m²). The dipole is unchecked. Where two metals' barriers were calculated to differ by 0.65 eV or more, the measured difference was typically a third of that, so a ranking of metals is the calculation's, and may not hold in real contacts. The 25 electron barriers that were calculated at 0.6 eV or less, with 1.5 eV or more for holes, were 0.5 eV too low on average. About a fifth of the library was added after this comparison: most of its magnets, ordered alloys and semimetals, every crystal of over 24 atoms, and those with Pr, Nd or a noble gas. Eleven electron barriers with those metals, seven of them Cr's, were then 0.77 eV off, or 0.43 without Cr on BN, which was 2.2 eV too low. Three more were stopped unfinished.", "properties": {"electron barrier": {"bar": "missed, with an error in a change of substrate of 0.63 eV, against a bar of 0.40 and 1.31 for predicting no change", "least_change_taken_as_resolved": "0.65 eV"}, "hole barrier": {"bar": "missed, with an error in a change of substrate of 0.80 eV, against a bar of 0.40 and 1.71 for predicting no change", "least_change_taken_as_resolved": "0.8 eV"}}, "failed": {"a barrier's change between two metals on one substrate": "an error of 0.44 eV, against a bar of 0.40 and 0.38 for predicting no change", "work of separation": "an error in a change of 1.04 J/m², against a bar of 0.45 and 0.54 for predicting no change"}}, "known_limit": "Against measurements of liquid metals on crystals with a gap, this method's works of separation did worse than predicting no change. They are those of ideal, clean faces, and can be many times the measured ones, above all on diamond, SiC and nitrides. Our DFT code often warns that a k-mesh, which is shifted off Γ, lacks the crystal's symmetry. For 107 bulk crystals with that warning, the HSE06 gaps were within 0.1 eV of VASP's. Its effect on the slabs is untested.", "warnings": ["Nothing tests how far the two crystals would react in time, or whether this interface could be grown. Other faces, endings or oxygen contents can give very different values."], "caution": "Some of these results are doubtful; see the notes after them.", "substrate": {"formula": "LaCuO2", "space_group": "R-3m", "lattice_lengths_A": [3.832, 3.832, 16.906], "face": "(01-12)", "cells_in_the_ending": 1, "outer_planes_before_relaxing": "O, LaCu at 0.7 Å, O at 1.3 Å", "on_the_relaxed_bare_face": "each element's outermost atom lies at a depth of 0.0 Å for O, 0.5 Å for La and 0.6 Å for Cu", "hse06_gap_eV": 3.82, "r2scan_rvv10_gap_without_spin_orbit_coupling_eV": 2.72, "spin_orbit_coupling_included": true, "bare_ionisation_energy_eV": 5.32, "bare_electron_affinity_eV": 1.51}, "film": {"formula": "Nb3B2", "space_group": "P4/mbm", "lattice_lengths_A": [6.195, 6.195, 3.289], "face": "(100)", "cells_in_the_ending": 1, "outer_planes_before_relaxing": "Nb, B at 0.5 Å, Nb at 1.1 Å, B at 1.8 Å", "on_the_relaxed_bare_face": "each element's outermost atom lies at a depth of 0.0 Å for Nb and 0.5 Å for B", "note": "The lattice lengths are the unstrained crystal's, and the bare levels the strained film's.", "bare_work_function_eV": 3.95}, "fit": "6 cells of Nb₃B₂(100) on 5 of LaCuO₂(01-12), with [010] along [01-1-1], in 116.0 Å² and 240 atoms; the film is strained by −2.3% and −2.9% in the plane and +1.4% along its normal", "values": {"electron_barrier_eV": 0.96, "hole_barrier_eV": 2.86, "work_of_separation_J_per_m2": 2.22, "shortest_distance_across_A": 2.14, "interface_dipole_eV": 1.49}, "standard_errors": {}, "definitions": {"electron_barrier_eV": "The substrate's conduction edge less the Fermi level.", "hole_barrier_eV": "The Fermi level less the substrate's valence edge.", "work_of_separation_J_per_m2": "The energy to part the interface into two relaxed slabs, with the film still strained.", "shortest_distance_across_A": "The shortest distance between an atom of the substrate and one of the film.", "interface_dipole_eV": "How far joining raises the film's levels against the substrate's, from where a common vacuum level puts them."}, "search": ["the learned potential PET-MAD, with D3's dispersion, relaxed 48 placings of 3 pairs of endings, and has a work of separation of 2.39 J/m² for this one", "LaCuO₂ ends, before relaxing and in one cell of its face, in O, LaCu at 0.7 Å, O at 1.3 Å", "Nb₃B₂ ends, before relaxing and in one cell of its face, in Nb, B at 0.5 Å, Nb at 1.1 Å, B at 1.8 Å"], "other_endings": ["in the same DFT with Nb₃B₂ ending in Nb, B at 0.7 Å, Nb at 1.1 Å, Nb at 2.0 Å, which ranks 0.29 J/m² behind: electron barrier 0.95 eV, hole barrier 2.87 eV, dipole +1.01 eV and work of separation 2.27 J/m², with a bare work function of 3.46 eV for Nb₃B₂ and Nb–O nearest across (its joined cell's furthest atom, of Cu, moved 0.66 Å)", "in the same DFT with Nb₃B₂ ending in B, Nb at 0.5 Å, Nb at 1.3 Å, B at 1.8 Å, which ranks 0.36 J/m² behind: electron barrier 1.41 eV, hole barrier 2.41 eV, dipole +1.61 eV and work of separation 2.17 J/m², with a bare work function of 4.53 eV for Nb₃B₂ and Nb–O nearest across (its joined cell's furthest atom, of Cu, moved 1.32 Å; less sure, for a rearranged joined cell and the start of a reaction or of mixing)"], "bonding": "shortest distance across 2.14 Å (Nb–O, the film's atom first); contacts within 1.17 times their covalent radii and 0.7 Å of both atoms' shortest: Nb–O 13.8 per nm² at 2.14–2.57 Å, Nb–Cu 4.3 per nm² at 2.68–2.77 Å, B–La 6.9 per nm² at 2.79–3.40 Å", "structure": {"cell_A": [[0.0, 6.054, 0.0], [-19.159, 0.0, 0.0], [0.0, 0.0, 43.2]], "symbols": "O La Cu O O La Cu O O La Cu O O La Cu O O La Cu O O La Cu O O La Cu O O La Cu O O La Cu O O La Cu O O La Cu O O La Cu O O La Cu O O La Cu O O La Cu O O La Cu O O La Cu O O La Cu O O La Cu O O La Cu O O La Cu O O La Cu O O La Cu O O La Cu O O La Cu O O La Cu O O La Cu O O La Cu O O La Cu O O La Cu O Nb B Nb B Nb Nb B Nb B Nb Nb B Nb B Nb Nb B Nb B Nb Nb B Nb B Nb Nb B Nb B Nb Nb B Nb B Nb Nb B Nb B Nb Nb B Nb B Nb Nb B Nb B Nb Nb B Nb B Nb Nb B Nb B Nb Nb B Nb B Nb Nb B Nb B Nb Nb B Nb B Nb Nb B Nb B Nb Nb B Nb B Nb Nb B Nb B Nb Nb B Nb B Nb Nb B Nb B Nb Nb B Nb B Nb Nb B Nb B Nb Nb B Nb B Nb Nb B Nb B Nb", "substrate_atoms": 120, "positions_from_the_learned_potential_A": [[-15.32, 4.65, 7.03], [-13.41, 5.85, 7.51], [-15.32, 2.96, 7.6], [-11.49, 1.24, 8.11], [-13.41, 5.86, 9.86], [-15.33, 1.18, 10.5], [-13.41, 4.19, 10.53], [-13.41, 2.51, 11.17], [-15.33, 1.06, 12.94], [-13.41, 2.42, 13.6], [-15.33, 5.44, 13.6], [-11.5, 3.77, 14.25], [-13.41, 2.28, 16.03], [-15.33, 3.63, 16.68], [-13.41, 0.6, 16.68], [-13.41, 4.98, 17.34], [-15.32, 3.76, 19.2], [-13.43, 5.14, 19.69], [-15.25, 2.18, 20.09], [-11.35, 0.22, 20.56], [-13.45, 4.81, 22.07], [-15.49, 5.87, 22.91], [-13.97, 3.08, 22.36], [-14.27, 1.78, 23.68], [-11.49, 4.65, 7.03], [-9.58, 5.85, 7.51], [-11.49, 2.96, 7.6], [-7.66, 1.24, 8.11], [-9.57, 5.86, 9.86], [-11.5, 1.18, 10.5], [-9.58, 4.19, 10.53], [-9.58, 2.51, 11.17], [-11.5, 1.06, 12.94], [-9.58, 2.42, 13.6], [-11.5, 5.44, 13.6], [-7.66, 3.77, 14.25], [-9.58, 2.28, 16.03], [-11.5, 3.63, 16.68], [-9.58, 0.6, 16.68], [-9.58, 4.98, 17.34], [-11.54, 3.58, 19.18], [-9.57, 4.81, 19.73], [-11.47, 1.92, 19.9], [-7.79, 0.17, 20.5], [-9.58, 4.35, 22.62], [-11.5, 5.83, 22.88], [-8.06, 3.01, 22.38], [-9.64, 1.16, 24.22], [-7.66, 4.65, 7.03], [-5.74, 5.85, 7.51], [-7.66, 2.96, 7.6], [-3.83, 1.24, 8.11], [-5.74, 5.86, 9.86], [-7.66, 1.18, 10.5], [-5.74, 4.19, 10.53], [-5.75, 2.51, 11.17], [-7.66, 1.06, 12.94], [-5.75, 2.42, 13.6], [-7.66, 5.44, 13.6], [-3.83, 3.77, 14.25], [-5.75, 2.28, 16.03], [-7.66, 3.63, 16.68], [-5.75, 0.6, 16.68], [-5.75, 4.98, 17.34], [-7.64, 3.53, 19.14], [-5.74, 5.03, 19.74], [-7.54, 1.99, 20.15], [-3.84, 0.38, 20.54], [-5.64, 4.85, 22.16], [-7.56, 5.94, 22.84], [-5.75, 2.71, 22.02], [-4.8, 1.87, 23.7], [-3.83, 4.65, 7.03], [-1.91, 5.85, 7.51], [-3.83, 2.96, 7.6], [-19.15, 1.24, 8.11], [-1.91, 5.86, 9.86], [-3.83, 1.18, 10.5], [-1.91, 4.19, 10.53], [-1.92, 2.51, 11.17], [-3.83, 1.06, 12.94], [-1.92, 2.42, 13.6], [-3.83, 5.44, 13.6], [-0.0, 3.77, 14.25], [-1.92, 2.28, 16.03], [-3.83, 3.63, 16.68], [-1.92, 0.6, 16.68], [-1.92, 4.98, 17.34], [-3.83, 3.7, 19.19], [-1.91, 5.22, 19.66], [-3.99, 2.11, 20.03], [-0.01, 0.48, 20.57], [-1.86, 4.77, 21.96], [-3.71, 5.88, 22.9], [-1.43, 3.07, 22.48], [-1.73, 1.6, 23.64], [-19.16, 4.65, 7.03], [-17.24, 5.85, 7.51], [-19.15, 2.96, 7.6], [-15.32, 1.24, 8.11], [-17.24, 5.86, 9.86], [-19.16, 1.18, 10.5], [-17.24, 4.19, 10.53], [-17.24, 2.51, 11.17], [-19.16, 1.06, 12.94], [-17.24, 2.42, 13.6], [0.0, 5.44, 13.6], [-15.33, 3.77, 14.25], [-17.24, 2.28, 16.03], [0.0, 3.63, 16.68], [-17.24, 0.6, 16.68], [-17.24, 4.98, 17.34], [-19.15, 3.78, 19.19], [-17.26, 5.25, 19.66], [-19.15, 2.25, 20.16], [-15.32, 0.43, 20.59], [-17.32, 4.79, 21.96], [-0.01, 5.92, 22.9], [-17.68, 3.07, 22.47], [-17.41, 1.58, 23.63], [-9.59, 0.03, 36.17], [-7.99, 1.51, 35.65], [-7.99, 3.96, 35.35], [-7.99, 0.22, 34.47], [-9.59, 2.03, 34.03], [-9.59, 5.04, 33.18], [-7.99, 3.33, 32.72], [-7.99, 0.93, 32.06], [-7.99, 4.61, 31.41], [-9.59, 2.88, 30.96], [-9.59, 5.91, 30.05], [-7.99, 1.59, 29.59], [-7.99, 3.97, 28.95], [-7.99, 0.31, 28.29], [-9.59, 2.05, 27.81], [-9.59, 5.06, 27.0], [-8.01, 3.3, 26.44], [-8.1, 1.01, 25.68], [-7.98, 4.64, 25.36], [-9.6, 3.32, 24.54], [-12.78, 0.03, 36.17], [-11.19, 1.51, 35.65], [-11.19, 3.96, 35.35], [-11.19, 0.22, 34.47], [-12.78, 2.03, 34.03], [-12.78, 5.04, 33.18], [-11.19, 3.33, 32.72], [-11.19, 0.93, 32.06], [-11.19, 4.61, 31.41], [-12.78, 2.88, 30.96], [-12.78, 5.91, 30.05], [-11.18, 1.59, 29.6], [-11.18, 3.97, 28.96], [-11.19, 0.31, 28.29], [-12.78, 2.03, 27.83], [-12.78, 5.06, 26.99], [-11.16, 3.3, 26.48], [-11.09, 1.0, 25.72], [-11.22, 4.62, 25.37], [-12.82, 2.98, 24.83], [-15.98, 0.03, 36.17], [-14.38, 1.51, 35.65], [-14.38, 3.96, 35.35], [-14.38, 0.22, 34.47], [-15.98, 2.03, 34.03], [-15.97, 5.04, 33.18], [-14.38, 3.33, 32.72], [-14.38, 0.93, 32.06], [-14.38, 4.61, 31.41], [-15.98, 2.88, 30.96], [-15.98, 5.91, 30.05], [-14.38, 1.58, 29.6], [-14.38, 3.96, 28.96], [-14.38, 0.3, 28.28], [-15.98, 2.01, 27.83], [-15.97, 5.04, 26.95], [-14.38, 3.28, 26.53], [-14.3, 0.92, 25.76], [-14.38, 4.54, 25.34], [-15.95, 2.89, 24.81], [-0.01, 0.03, 36.17], [-17.57, 1.51, 35.65], [-17.57, 3.96, 35.35], [-17.57, 0.22, 34.47], [-0.01, 2.03, 34.03], [-0.01, 5.04, 33.18], [-17.57, 3.33, 32.72], [-17.57, 0.93, 32.06], [-17.57, 4.61, 31.41], [-0.01, 2.88, 30.96], [-0.01, 5.91, 30.05], [-17.57, 1.58, 29.59], [-17.57, 3.96, 28.95], [-17.57, 0.29, 28.28], [-0.01, 2.01, 27.82], [-0.01, 5.03, 26.94], [-17.57, 3.26, 26.5], [-17.55, 0.9, 25.73], [-17.56, 4.53, 25.29], [-0.01, 2.9, 24.82], [-3.2, 0.03, 36.17], [-1.61, 1.51, 35.65], [-1.61, 3.96, 35.35], [-1.61, 0.22, 34.47], [-3.2, 2.03, 34.03], [-3.2, 5.04, 33.18], [-1.61, 3.33, 32.72], [-1.61, 0.93, 32.06], [-1.61, 4.61, 31.41], [-3.2, 2.88, 30.96], [-3.2, 5.91, 30.05], [-1.61, 1.58, 29.59], [-1.61, 3.96, 28.95], [-1.61, 0.29, 28.28], [-3.21, 2.02, 27.82], [-3.21, 5.05, 26.95], [-1.61, 3.27, 26.51], [-1.62, 0.9, 25.74], [-1.6, 4.53, 25.3], [-3.22, 2.91, 24.81], [-6.4, 0.03, 36.17], [-4.8, 1.51, 35.65], [-4.8, 3.96, 35.35], [-4.8, 0.22, 34.47], [-6.4, 2.03, 34.03], [-6.4, 5.04, 33.18], [-4.8, 3.33, 32.72], [-4.8, 0.93, 32.06], [-4.8, 4.61, 31.41], [-6.4, 2.88, 30.96], [-6.4, 5.91, 30.05], [-4.8, 1.59, 29.59], [-4.8, 3.96, 28.95], [-4.81, 0.3, 28.28], [-6.4, 2.03, 27.81], [-6.4, 5.06, 26.96], [-4.81, 3.29, 26.52], [-4.88, 0.94, 25.74], [-4.79, 4.56, 25.33], [-6.35, 3.02, 24.72]], "relaxed_positions_A": [[-15.32, 4.65, 7.03], [-13.41, 5.85, 7.51], [-15.32, 2.96, 7.6], [-11.49, 1.24, 8.11], [-13.41, 5.86, 9.86], [-15.33, 1.18, 10.5], [-13.41, 4.19, 10.53], [-13.41, 2.51, 11.17], [-15.33, 1.06, 12.94], [-13.41, 2.42, 13.6], [-15.33, 5.44, 13.6], [-11.5, 3.77, 14.25], [-13.41, 2.28, 16.03], [-15.33, 3.63, 16.68], [-13.41, 0.6, 16.68], [-13.41, 4.98, 17.34], [-15.32, 3.65, 19.18], [-13.42, 5.06, 19.73], [-15.27, 2.05, 19.99], [-11.34, 0.16, 20.54], [-13.42, 4.73, 22.06], [-15.5, 5.8, 22.99], [-13.9, 3.03, 22.44], [-14.29, 1.72, 23.69], [-11.49, 4.65, 7.03], [-9.58, 5.85, 7.51], [-11.49, 2.96, 7.6], [-7.66, 1.24, 8.11], [-9.57, 5.86, 9.86], [-11.5, 1.18, 10.5], [-9.58, 4.19, 10.53], [-9.58, 2.51, 11.17], [-11.5, 1.06, 12.94], [-9.58, 2.42, 13.6], [-11.5, 5.44, 13.6], [-7.66, 3.77, 14.25], [-9.58, 2.28, 16.03], [-11.5, 3.63, 16.68], [-9.58, 0.6, 16.68], [-9.58, 4.98, 17.34], [-11.55, 3.49, 19.15], [-9.55, 4.71, 19.79], [-11.47, 1.83, 19.86], [-7.78, 0.04, 20.51], [-9.58, 4.3, 22.62], [-11.5, 5.83, 22.9], [-8.14, 2.95, 22.35], [-9.59, 1.16, 24.16], [-7.66, 4.65, 7.03], [-5.74, 5.85, 7.51], [-7.66, 2.96, 7.6], [-3.83, 1.24, 8.11], [-5.74, 5.86, 9.86], [-7.66, 1.18, 10.5], [-5.74, 4.19, 10.53], [-5.75, 2.51, 11.17], [-7.66, 1.06, 12.94], [-5.75, 2.42, 13.6], [-7.66, 5.44, 13.6], [-3.83, 3.77, 14.25], [-5.75, 2.28, 16.03], [-7.66, 3.63, 16.68], [-5.75, 0.6, 16.68], [-5.75, 4.98, 17.34], [-7.66, 3.42, 19.08], [-5.75, 4.91, 19.78], [-7.52, 1.91, 20.2], [-3.87, 0.27, 20.52], [-5.63, 4.71, 22.17], [-7.51, 5.89, 22.88], [-5.86, 2.63, 22.07], [-4.79, 1.85, 23.7], [-3.83, 4.65, 7.03], [-1.91, 5.85, 7.51], [-3.83, 2.96, 7.6], [-19.15, 1.24, 8.11], [-1.91, 5.86, 9.86], [-3.83, 1.18, 10.5], [-1.91, 4.19, 10.53], [-1.92, 2.51, 11.17], [-3.83, 1.06, 12.94], [-1.92, 2.42, 13.6], [-3.83, 5.44, 13.6], [0.0, 3.77, 14.25], [-1.92, 2.28, 16.03], [-3.83, 3.63, 16.68], [-1.92, 0.6, 16.68], [-1.92, 4.98, 17.34], [-3.84, 3.57, 19.15], [-1.92, 5.06, 19.73], [-3.97, 1.97, 19.96], [-0.03, 0.33, 20.54], [-1.94, 4.65, 22.02], [-3.7, 5.83, 22.96], [-1.08, 2.96, 22.35], [-1.78, 1.58, 23.71], [-19.16, 4.65, 7.03], [-17.24, 5.85, 7.51], [-19.15, 2.96, 7.6], [-15.32, 1.24, 8.11], [-17.24, 5.86, 9.86], [-19.16, 1.18, 10.5], [-17.24, 4.19, 10.53], [-17.24, 2.51, 11.17], [-19.16, 1.06, 12.94], [-17.24, 2.42, 13.6], [0.0, 5.44, 13.6], [-15.33, 3.77, 14.25], [-17.24, 2.28, 16.03], [0.0, 3.63, 16.68], [-17.24, 0.6, 16.68], [-17.24, 4.98, 17.34], [-19.14, 3.65, 19.16], [-17.27, 5.13, 19.71], [-19.16, 2.1, 20.11], [-15.31, 0.34, 20.57], [-17.27, 4.72, 21.99], [-0.03, 5.88, 22.96], [-17.75, 3.0, 22.52], [-17.32, 1.5, 23.67], [-9.59, -0.02, 36.23], [-7.99, 1.46, 35.71], [-7.99, 3.91, 35.4], [-7.99, 0.17, 34.53], [-9.59, 1.98, 34.09], [-9.59, 5.0, 33.23], [-7.99, 3.28, 32.78], [-7.99, 0.88, 32.11], [-7.99, 4.56, 31.47], [-9.59, 2.83, 31.01], [-9.59, 5.86, 30.11], [-7.99, 1.54, 29.63], [-7.99, 3.93, 29.0], [-7.98, 0.27, 28.33], [-9.58, 1.98, 27.85], [-9.58, 5.04, 27.06], [-7.99, 3.27, 26.5], [-8.14, 0.96, 25.72], [-7.97, 4.61, 25.38], [-9.61, 3.36, 24.58], [-12.78, -0.02, 36.23], [-11.18, 1.46, 35.71], [-11.18, 3.91, 35.4], [-11.18, 0.17, 34.53], [-12.78, 1.98, 34.09], [-12.78, 5.0, 33.23], [-11.18, 3.28, 32.78], [-11.18, 0.88, 32.11], [-11.18, 4.56, 31.47], [-12.78, 2.83, 31.01], [-12.78, 5.86, 30.11], [-11.18, 1.54, 29.64], [-11.18, 3.93, 29.01], [-11.19, 0.27, 28.33], [-12.77, 1.97, 27.88], [-12.77, 5.04, 27.02], [-11.17, 3.27, 26.54], [-11.03, 0.96, 25.74], [-11.23, 4.61, 25.39], [-12.81, 2.93, 24.89], [-15.97, -0.02, 36.23], [-14.38, 1.46, 35.71], [-14.38, 3.91, 35.4], [-14.38, 0.17, 34.53], [-15.97, 1.98, 34.09], [-15.97, 5.0, 33.23], [-14.38, 3.28, 32.78], [-14.38, 0.88, 32.11], [-14.38, 4.56, 31.47], [-15.97, 2.83, 31.01], [-15.97, 5.86, 30.11], [-14.37, 1.54, 29.64], [-14.38, 3.91, 29.01], [-14.38, 0.25, 28.33], [-15.97, 1.96, 27.86], [-15.97, 5.0, 26.97], [-14.38, 3.25, 26.59], [-14.27, 0.87, 25.82], [-14.39, 4.51, 25.35], [-15.94, 2.79, 24.83], [-0.01, -0.02, 36.23], [-17.57, 1.46, 35.71], [-17.57, 3.91, 35.4], [-17.57, 0.17, 34.53], [-0.01, 1.98, 34.09], [-0.01, 5.0, 33.23], [-17.57, 3.28, 32.78], [-17.57, 0.88, 32.11], [-17.57, 4.56, 31.47], [-0.01, 2.83, 31.01], [-0.01, 5.86, 30.11], [-17.57, 1.53, 29.63], [-17.57, 3.91, 29.0], [-17.57, 0.24, 28.31], [-0.01, 1.95, 27.85], [-0.0, 5.0, 26.96], [-17.56, 3.23, 26.55], [-17.54, 0.84, 25.79], [-17.55, 4.48, 25.28], [-0.03, 2.84, 24.84], [-3.2, -0.02, 36.23], [-1.6, 1.46, 35.71], [-1.6, 3.91, 35.4], [-1.6, 0.17, 34.53], [-3.2, 1.98, 34.09], [-3.2, 5.0, 33.23], [-1.6, 3.28, 32.78], [-1.6, 0.88, 32.11], [-1.6, 4.56, 31.47], [-3.2, 2.83, 31.01], [-3.2, 5.86, 30.11], [-1.61, 1.53, 29.63], [-1.6, 3.91, 29.0], [-1.6, 0.24, 28.31], [-3.21, 1.97, 27.86], [-3.21, 5.01, 26.97], [-1.61, 3.24, 26.56], [-1.64, 0.85, 25.8], [-1.61, 4.5, 25.29], [-3.21, 2.83, 24.82], [-6.39, -0.02, 36.23], [-4.8, 1.46, 35.71], [-4.8, 3.91, 35.4], [-4.8, 0.17, 34.53], [-6.39, 1.98, 34.09], [-6.39, 5.0, 33.23], [-4.8, 3.28, 32.78], [-4.8, 0.88, 32.11], [-4.8, 4.56, 31.47], [-6.39, 2.83, 31.01], [-6.39, 5.86, 30.11], [-4.8, 1.54, 29.63], [-4.8, 3.92, 29.0], [-4.8, 0.26, 28.32], [-6.4, 1.98, 27.85], [-6.41, 5.04, 26.99], [-4.79, 3.26, 26.57], [-4.89, 0.91, 25.79], [-4.79, 4.54, 25.35], [-6.35, 2.98, 24.77]], "largest_force_eV_per_A": 0.075}, "notes_on_the_results": {"warnings": ["The joined cell has rearranged, moving an atom of Cu in LaCuO₂ by 1.5 Å, and another search could end elsewhere.", "The crystals have begun to react or mix, and the values include that. These atoms have lost at least half of their shortest bonds to their own crystal, and are bonded to the other: 1 Cu of LaCuO₂ (from O to Nb) and 1 O of LaCuO₂ (from Cu to Nb)."]}, "run_times": ["structure search with the learned potential PET-MAD and D3 (240 atoms): 539 s on 16 vCPUs (AMD EPYC).", "r²SCAN+rVV10 potentials and edges of a bulk crystal in our DFT code (4 atoms): 9 s on 16 vCPUs (Intel Xeon).", "HSE06 band edges of a bulk crystal in our DFT code (4 atoms): 7 s on 16 vCPUs (AMD EPYC).", "r²SCAN+rVV10 relaxation of a slab in our DFT code, 8 runs (120 to 240 atoms): 282 to 4,023 s each on 16 vCPUs (Intel Xeon).", "r²SCAN+rVV10 single point of a slab in our DFT code, 3 runs (240 atoms): 317 to 650 s each on 60 vCPUs (AMD EPYC, Intel Xeon).", "r²SCAN+rVV10 single point of a slab in our DFT code, 4 runs (120 atoms): 144 to 393 s each on 16 vCPUs (Intel Xeon)."]}